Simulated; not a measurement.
{"formula": "CuNiCo4Se8", "space_group": "F-43m", "property": "Bader charges", "method": {"name": "r²SCAN, with Bader's analysis of the density", "program": "our DFT code", "known_error": "In our tests on over 100 crystals, our DFT code's and VASP's mean charges of an element differed by 0.01 e in the median, and by about 0.3 e at most, in perchlorates, where our DFT code's match a calculation with all the electrons."}, "notes": ["A Bader charge is not an oxidation state: in a salt it's usually smaller, and in an alloy it also counts how the atoms share the space.", "Our own script averages the atoms' charges, and gives any maximum of the density on a bond between two like atoms of a non-metal or metalloid to those atoms.", "Electrons between the atoms, as in an electride, count as an atom's unless the density has a maximum there."], "structure": {"cell": {"a": 9.893}, "sites": [["Cu", "4a", 0, 0, 0], ["Ni", "4c", 0.25, 0.25, 0.25], ["Co", "16e", 0.6253, 0.6253, 0.6253], ["Se", "16e", 0.3842, 0.3842, 0.3842], ["Se", "16e", 0.8632, 0.8632, 0.8632]], "relaxed_in": "r²SCAN", "starting_structure": "a guess, made by putting other elements into another crystal's structure, and relaxing or resizing it with learned potentials"}, "values": {"mean_charges_e": {"Cu": 0.44, "Ni": 0.38, "Co": 0.56, "Se": -0.38}, "mean_basin_volumes_Å3": {"Cu": 14.4, "Ni": 14.2, "Co": 10.2, "Se": 21.6}}, "ground_state": {"method": "r²SCAN", "program": "our DFT code", "energy_above_hull_meV_per_atom": 4, "magnetic_order": "none"}, "run_times": {"this_property": ["Our DFT code, r²SCAN single point with Bader charges (14 atoms, 8×8×8 k-mesh): 41 s on 4 vCPUs (AMD EPYC)."]}}